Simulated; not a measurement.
{"formula": "FrH2", "space_group": "C2/m", "property": "orbital make-up of the electronic states", "method": {"name": "r²SCAN+rVV10, with Löwdin's projections of the states", "program": "our DFT code", "known_error": "In our tests on 61 crystals, our DFT code and VASP agreed within 0.05 eV on a centre and 1 point on a share nine times in ten, but another choice of orbitals often changes a share by 10 to 60% of itself, and typically moves a centre by 0.1 eV, or by 0.3 for an early metal's d and 0.7 for a metal's p."}, "notes": ["Our DFT code projects the states on free atoms' orbitals, made orthogonal by Löwdin's method, and our own script averages over energy, so counts and shares are approximate.", "A shell's centre is the mean energy of the middle 80% of its filled states, over all its element's atoms, and its marks are the means around their 10% and 90% points. Its count includes its share of the bonds, so a formally empty shell has one too.", "Energies are from the valence-band top, and states are counted down to −12 eV. A shell may have gaps between its marks, so its centre is a mean and needn't be a level. Weight in a distant band can pull a mark far out, and the centre too.", "The shares of the highest filled and the lowest empty state are means over any states that are degenerate with them. Those within 0.3 eV can differ, since a flatter band nearby can outweigh that state.", "The values leave out spin–orbit coupling.", "The remaining notes are on the crystal's structure and ground state.", "Nearly all the compounds of Fr from which the hull is built are copies of like elements' compounds, so a missing competing phase is likelier than usual.", "The gap in r²SCAN+rVV10 is typically 20 to 30% too narrow, by our tests."], "caution": "Some of these results are doubtful; see the notes after them.", "structure": {"cell": {"a": 8.507, "b": 5.765, "c": 6.403, "beta": 93.86}, "sites": [["Fr", "4i", 0.1695, 0, 0.2556], ["H", "4i", 0.1952, 0, 0.7573], ["H", "4i", 0.4632, 0, 0.9635]], "relaxed_in": "r²SCAN+rVV10", "starting_structure": "a guess, made by putting other elements into another crystal's structure, with its cell estimated from like compounds, by learned potentials and a fit to DFT's volumes"}, "values": {"filled_shells": {"H 1s": {"electrons_per_atom": 1.3, "centre_eV": -2.99, "lower_mark_eV": -8.1, "upper_mark_eV": -0.3}}, "shares_within_0.3_eV_of_the_valence_band_top_percent": {"H 1s": 86, "the rest": 14}, "shares_within_0.3_eV_of_the_conduction_band_bottom_percent": {"H 1s": 12, "the rest": 88}, "shares_of_the_highest_filled_state_percent": {"H 1s": 90, "the rest": 10}, "shares_of_the_lowest_empty_state_percent": {"H 1s": 11, "the rest": 89}}, "ground_state": {"method": "r²SCAN+rVV10", "program": "our DFT code", "energy_above_hull_meV_per_atom": 19, "magnetic_order": "none"}, "notes_on_the_results": {"notes": ["The rest of the states lies in shells that aren't named, such as most elements' outer s, or in no orbital, as between the atoms. At the conduction-band bottom it is so large that the named shells are a poor description. Most metals' empty p shells aren't projected on, so their neighbours' counts and shares take in part of that weight."]}, "run_times": {"this_property": ["Our DFT code, r²SCAN+rVV10 single point with density of states (6 atoms, 144 k-points, 1,296-point k-mesh for the density of states): 13 s on 16 vCPUs (Intel Xeon)."]}}